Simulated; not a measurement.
{"formula": "TlAtBr4", "space_group": "C2/c", "property": "orbital make-up of the electronic states", "method": {"name": "r²SCAN+rVV10, with Löwdin's projections of the states", "program": "our DFT code", "known_error": "In our tests on 61 crystals, our DFT code and VASP agreed within 0.05 eV on a centre and 1 point on a share nine times in ten, but another choice of orbitals often changes a share by 10 to 60% of itself, and typically moves a centre by 0.1 eV, or by 0.3 for an early metal's d and 0.7 for a metal's p."}, "notes": ["Our DFT code projects the states on free atoms' orbitals, made orthogonal by Löwdin's method, and our own script averages over energy, so counts and shares are approximate.", "A shell's centre is the mean energy of the middle 80% of its filled states, over all its element's atoms, and its marks are the means around their 10% and 90% points. Its count includes its share of the bonds, so a formally empty shell has one too.", "Energies are from the valence-band top, and states are counted down to −17 eV. A shell may have gaps between its marks, so its centre is a mean and needn't be a level. Weight in a distant band can pull a mark far out, and the centre too.", "The shares of the highest filled and the lowest empty state are means over any states that are degenerate with them. Those within 0.3 eV can differ, since a flatter band nearby can outweigh that state.", "The rest of the states lies in shells that aren't named, such as most elements' outer s, or in no orbital, as between the atoms.", "These states are calculated without spin–orbit coupling, which would split At 6p, Br 4p and Tl 6p, and could mix or swap the make-up of the band edges.", "The remaining notes are on the crystal's structure and ground state.", "Nearly all the compounds of At from which the hull is built are copies of like elements' compounds, so a missing competing phase is likelier than usual.", "Spin–orbit coupling, left out unless a result names it, is strong in At. In our r²SCAN tests it raised four astatides' formation energies by 0.2 eV per At atom, lowered KAtF₄'s by as much, and narrowed the astatides' gaps by up to 0.9 eV.", "The ground state's two gaps alone don't show whether spin–orbit coupling has inverted the bands.", "Without spin–orbit coupling, the gap in r²SCAN+rVV10 of a halide of Tl or Pb is typically about 10% too narrow.", "With spin–orbit coupling a gap in r²SCAN+rVV10 is usually too narrow, unless the bands are inverted, so it needn't be nearer the real one than the gap without."], "caution": "The crystal's structure or ground state is in some doubt; see the notes after the results.", "structure": {"cell": {"a": 7.828, "b": 18.316, "c": 6.883, "beta": 94.59}, "sites": [["Tl", "4e", 0, 0.0504, 0.25], ["At", "4e", 0, 0.6585, 0.25], ["Br", "8f", 0.1708, 0.1625, 0.0711], ["Br", "8f", 0.2167, 0.0491, 0.593]], "relaxed_in": "r²SCAN+rVV10", "starting_structure": "a guess, made by putting other elements into another crystal's structure, with its cell estimated from like compounds, by learned potentials and a fit to DFT's volumes"}, "values": {"filled_shells": {"Tl 6s": {"electrons_per_atom": 1.2, "centre_eV": -6.18, "lower_mark_eV": -10.4, "upper_mark_eV": -4.6}, "Tl 6p": {"electrons_per_atom": 1.4, "centre_eV": null, "lower_mark_eV": null, "upper_mark_eV": -2.3}, "At 6p": {"electrons_per_atom": 4.7, "centre_eV": -1.25, "lower_mark_eV": -4.3, "upper_mark_eV": -0.1}, "Br 4p": {"electrons_per_atom": 5.2, "centre_eV": -2.13, "lower_mark_eV": -4.3, "upper_mark_eV": -1.0}}, "shares_within_0.3_eV_of_the_valence_band_top_percent": {"At 6p": 68, "Br 4p": 30, "Tl 6s": 1, "the rest": 1}, "shares_within_0.3_eV_of_the_conduction_band_bottom_percent": {"Br 4p": 54, "Tl 6s": 38, "At 6p": 5, "the rest": 3}, "shares_of_the_highest_filled_state_percent": {"At 6p": 63, "Br 4p": 36, "the rest": 1}, "shares_of_the_lowest_empty_state_percent": {"Br 4p": 53, "Tl 6s": 41, "At 6p": 1, "the rest": 4}}, "ground_state": {"method": "r²SCAN+rVV10", "program": "our DFT code", "energy_above_hull_meV_per_atom": 52, "magnetic_order": "none"}, "notes_on_the_results": {"notes": ["Part of Tl 6p lies far down, among the s bands, which pull its lower mark down to −14.9 eV, and can pull its centre too, which comes out at −6.76 eV, so neither is given as a value.", "The remaining notes are on the crystal's structure and ground state.", "The crystal's relaxation moved far from the starting structure."]}, "run_times": {"this_property": ["Our DFT code, r²SCAN+rVV10 single point with density of states (12 atoms, 4×4×4 k-mesh, 8×8×8 k-mesh for the density of states): 44 s on 16 vCPUs (Intel Xeon)."]}}